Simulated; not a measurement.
{"formula": "Ni5GeTe2", "space_group": "I4/mmm", "property": "plasma frequency and Fermi velocity", "method": {"name": "r²SCAN+rVV10", "program": "The DFT code and BoltzTraP2 26.3.1", "known_error": "In our tests on 28 metals, its plasma frequencies missed the measured ones by 13% in the median and were mostly too high, most of all in the magnets Fe and FeSn, at 1.7 and 2.6 times the measured."}, "notes": ["BoltzTraP2 interpolated the bands from 157 irreducible k-points. The sums over the Fermi surface are at 300 K, without spin–orbit coupling. The plasma frequency is Drude's, unscreened. All electrons are taken to have one mean free path λ, which isn't calculated. Correlations that make electrons heavier are left out.", "These are the figures of the magnetic order that is given, and can change much with that order."], "caution": "The crystal's structure or ground state is in some doubt; see the notes after the results.", "structure": {"cell": {"a": 3.64, "c": 19.217}, "sites": [["Ni", "2a", 0, 0, 0], ["Ni", "8g", 0, 0.5, 0.0868], ["Ge", "2b", 0, 0, 0.5], ["Te", "4e", 0, 0, 0.175]], "relaxed_in": "r²SCAN+rVV10", "starting_structure": "a guess, made by putting other elements into another crystal's structure, and relaxing or resizing it with learned potentials"}, "values": {"plasma_frequency_eV": 3.2, "rms_fermi_velocity_1e5_m_per_s": 3.73, "resistivity_times_mean_free_path_1e-16_ohm_m2": 19.6, "lowest_plasma_frequency_eV": 1.04, "highest_plasma_frequency_eV": 3.85, "resistivity_times_mean_free_path_along_best_axis_1e-16_ohm_m2": 13.7, "resistivity_times_mean_free_path_along_worst_axis_1e-16_ohm_m2": 146}, "ground_state": {"method": "r²SCAN+rVV10", "program": "dft", "energy_above_hull_meV_per_atom": 0, "magnetic_order": "antiferromagnetic", "kind_of_order_is_decided_in_this_method": false}, "notes_on_the_results": {"notes": ["The plasma frequency is 3.85 eV in the ab plane and 1.04 along c, with a root mean square of 3.20. On their own k-mesh, these sums have 0.45 states per eV and atom at the Fermi level.", "The resistivity times λ is 13.7 × 10⁻¹⁶ Ω m² in the ab plane and 146 along c, with a harmonic mean of 19.6.", "The remaining notes are on the crystal's structure and ground state.", "The magnetic order is undecided, since the lowest states are too close to rank with confidence. Only some starts reach its moments, and DFT often gives such a metal moments that the real one lacks, so this one's may not be real.", "The moments vanish in a run with spin–orbit coupling, so the magnetic order that is given may exist only without it."]}, "run_times": {"this_property": ["r²SCAN+rVV10 single point with band energies, 3 runs (8 atoms, 675 k-points, spin-polarised): from 15 s (bands at 72 k-points) to 43 s (bands at 320 k-points) on 16 vCPUs (AMD EPYC), summing to 80 s.", "BoltzTraP2, band interpolation and Boltzmann transport, 2 runs (8 atoms, 12 bands): 6 s (72 irreducible k-points) and 7 s (157 irreducible k-points) on 4 vCPUs (AMD EPYC).", "Together these used 22 vCPU-minutes."]}}